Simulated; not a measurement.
{"material": "I4₁/a SrZnF₄(001) on P4₂/nmc ZrO₂(100)", "family": "junctions of semiconductors and insulators", "design": {"substrate": "ZrO2 P4_2/nmc", "film": "SrZnF4", "fit": 1}, "method": "One abrupt interface between two stoichiometric slabs in vacuum, at 0 K, with the film strained to the substrate. Indices are on the axes of each space group's standard setting. Each crystal was relaxed beforehand in r²SCAN+rVV10 in VASP. The learned potential PET-MAD ranked its faces and endings, and with D3 chose the arrangement, and but for magnetic metals and some other magnets set the film's thinning and inner displacements and each slab's far face, which DFT holds as they are. r²SCAN+rVV10 in our DFT code (PAW, 480 eV, dipole correction) relaxed up to 6 Å on each side of the interface, and the same atoms of each slab alone, for up to three pairs of endings. The values are those of the pair with the highest work of separation less the cost of its two cuts, which is the potential's less what the bare slabs gain in DFT. Band edges are those of the unstrained bulk crystals in HSE06, plus any spin–orbit shift from r²SCAN in VASP, lined up by the atoms' potentials in each slab's middle, and followed to the interface along any field there.", "check_against_measurements": {"summary": "The valence offsets were compared with published measurements on 103 pairs, whatever face was measured, and the conduction offsets on 40, many of them derived from measured gaps. They were 0.91 and 0.93 eV off (root mean square). Half of the valence offsets were within 0.38 eV, but 19 missed by over 1 eV, and the worst by 3.9 eV. Sorted afterwards, those with a face that is said to be made neutral by a partly filled plane, or with a warning of a field, did no better than predicting no change, and those with a gap of over 6 eV were about 1.2 eV off. The work and the dipole are unchecked. About a fifth of the library was added after this comparison: most of its magnets, ordered alloys and semimetals, every crystal of over 24 atoms, and those with Pr, Nd or a noble gas.", "properties": {"valence offset": {"bar": "missed, with a mean error in a change of 0.92 eV, against a bar of 0.35 and 1.76 for predicting no change", "least_change_taken_as_resolved": "0.95 eV"}, "conduction offset": {"bar": "missed, with a mean error in a change of 0.70 eV, against a bar of 0.35 and 1.42 for predicting no change", "least_change_taken_as_resolved": "0.95 eV"}}}, "known_limit": "Our DFT code often warns that a k-mesh, which is shifted off Γ, lacks the crystal's symmetry. For 107 bulk crystals with that warning, the HSE06 gaps were within 0.1 eV of VASP's. Its effect on the slabs is untested.", "warnings": ["Nothing tests how far the two crystals would react in time, or whether this interface could be grown. Other faces, endings or oxygen contents can give very different values."], "caution": "Some of these results are doubtful; see the notes after them.", "substrate": {"formula": "ZrO2", "space_group": "P4_2/nmc", "lattice_lengths_A": [3.596, 3.596, 5.201], "face": "(100)", "cells_in_the_ending": 1, "outer_planes_before_relaxing": "ZrO₂, ZrO₂ at 1.8 Å", "on_the_relaxed_bare_face": "each element's outermost atom lies at a depth of 0.0 Å for O and 0.3 Å for Zr", "hse06_gap_eV": 5.69, "r2scan_rvv10_gap_without_spin_orbit_coupling_eV": 4.58, "spin_orbit_coupling_included": true, "bare_ionisation_energy_eV": 7.11, "bare_electron_affinity_eV": 1.42}, "film": {"formula": "SrZnF4", "space_group": "I4_1/a", "lattice_lengths_A": [5.427, 5.427, 11.55], "face": "(001)", "cells_in_the_ending": 1, "outer_planes_before_relaxing": "F₂, SrZn at 1.0 Å, F₂ at 2.0 Å, F₂ at 2.9 Å", "on_the_relaxed_bare_face": "each element's outermost atom lies at a depth of 0.0 Å for F, 0.9 Å for Sr and 1.0 Å for Zn", "note": "The lattice lengths are the unstrained crystal's, and the bare levels the strained film's.", "hse06_gap_eV": 7.66, "r2scan_rvv10_gap_without_spin_orbit_coupling_eV": 5.89, "spin_orbit_coupling_included": true, "bare_ionisation_energy_eV": 9.75, "bare_electron_affinity_eV": 2.1}, "fit": "2 cells of SrZnF₄(001) on 3 of ZrO₂(100), with [100] along [001], in 56.1 Å² and 183 atoms; the film is strained by −0.6% and −4.2% in the plane and +2.7% along its normal", "values": {"valence_offset_eV": -2.85, "conduction_offset_eV": -0.89, "work_of_separation_J_per_m2": 1.49, "shortest_distance_across_A": 2.18, "interface_dipole_eV": -0.21, "alignment": "staggered (type II), with the lower conduction edge in SrZnF₄ and the higher valence edge in ZrO₂"}, "standard_errors": {}, "definitions": {"valence_offset_eV": "The film's valence edge less the substrate's.", "conduction_offset_eV": "The film's conduction edge less the substrate's.", "work_of_separation_J_per_m2": "The energy to part the interface into two relaxed slabs, with the film still strained.", "shortest_distance_across_A": "The shortest distance between an atom of the substrate and one of the film.", "interface_dipole_eV": "How far joining raises the film's levels against the substrate's, from where a common vacuum level puts them."}, "search": ["the learned potential PET-MAD, with D3's dispersion, relaxed 32 placings, and has a work of separation of 1.53 J/m² for this one", "ZrO₂ ends, before relaxing and in one cell of its face, in ZrO₂, ZrO₂ at 1.8 Å", "SrZnF₄ ends, before relaxing and in one cell of its face, in F₂, SrZn at 1.0 Å, F₂ at 2.0 Å, F₂ at 2.9 Å"], "other_endings": [], "bonding": "shortest distance across 2.18 Å (F–Zr, the film's atom first); contacts within 1.17 times their covalent radii and 0.7 Å of both atoms' shortest: F–Zr 7.1 per nm² at 2.18–2.40 Å, Sr–O 7.1 per nm² at 2.36–2.67 Å", "structure": {"cell_A": [[0.0, 5.201, 0.0], [-10.788, 0.0, 0.0], [0.0, 0.0, 53.76]], "symbols": "Zr O O Zr O O Zr O O Zr O O Zr O O Zr O O Zr O O Zr O O Zr O O Zr O O Zr O O Zr O O Zr O O Zr O O Zr O O Zr O O Zr O O Zr O O Zr O O Zr O O Zr O O Zr O O Zr O O Zr O O Zr O O Zr O O Zr O O Zr O O Zr O O Zr O O Zr O O Zr O O Zr O O F F Sr Zn F F F F Sr Zn F F F F Sr Zn F F F F Sr Zn F F F F Sr Zn F F F F Sr Zn F F F F Sr Zn F F F F Sr Zn F F F F Sr Zn F F F F Sr Zn F F F F Sr Zn F F F F Sr Zn F F F F Sr Zn F F F F Sr Zn F F", "substrate_atoms": 99, "positions_from_the_learned_potential_A": [[-7.19, 2.11, 7.48], [-5.39, 0.98, 7.14], [-5.39, 3.43, 7.2], [-5.39, 4.76, 8.75], [-7.19, 0.75, 9.0], [-7.19, 3.39, 9.03], [-7.19, 2.55, 10.97], [-5.39, 1.6, 10.96], [-5.4, 4.19, 10.81], [-5.39, 0.0, 12.65], [-7.19, 1.04, 12.65], [-7.19, 3.64, 12.65], [-7.19, 2.6, 14.45], [-5.39, 1.56, 14.45], [-5.39, 4.16, 14.45], [-5.39, 0.0, 16.25], [-7.19, 1.04, 16.25], [-7.19, 3.64, 16.25], [-7.19, 2.6, 18.05], [-5.39, 1.56, 18.05], [-5.39, 4.16, 18.05], [-5.39, 0.0, 19.84], [-7.19, 1.04, 19.84], [-7.19, 3.64, 19.84], [-7.21, 2.54, 21.56], [-5.38, 1.64, 21.55], [-5.31, 4.22, 21.69], [-5.44, 4.97, 23.64], [-7.19, 0.95, 23.38], [-7.19, 3.58, 23.37], [-7.33, 2.41, 25.0], [-5.6, 1.21, 25.36], [-5.5, 3.74, 25.31], [-3.6, 2.11, 7.48], [-1.8, 0.98, 7.14], [-1.8, 3.43, 7.2], [-1.8, 4.76, 8.75], [-3.59, 0.75, 9.0], [-3.6, 3.39, 9.03], [-3.59, 2.55, 10.97], [-1.8, 1.6, 10.96], [-1.8, 4.19, 10.81], [-1.8, 0.0, 12.65], [-3.6, 1.04, 12.65], [-3.6, 3.64, 12.65], [-3.6, 2.6, 14.45], [-1.8, 1.56, 14.45], [-1.8, 4.16, 14.45], [-1.8, 0.0, 16.25], [-3.6, 1.04, 16.25], [-3.6, 3.64, 16.25], [-3.6, 2.6, 18.05], [-1.8, 1.56, 18.05], [-1.8, 4.16, 18.05], [-1.8, 0.0, 19.84], [-3.6, 1.04, 19.84], [-3.6, 3.64, 19.84], [-3.59, 2.63, 21.63], [-1.83, 1.59, 21.63], [-1.88, 4.21, 21.67], [-1.78, 5.07, 23.65], [-3.69, 0.88, 23.59], [-3.52, 3.5, 23.61], [-3.8, 2.26, 25.21], [-1.84, 1.47, 25.26], [-1.25, 4.09, 25.33], [-0.0, 2.11, 7.48], [-8.99, 0.98, 7.14], [-8.99, 3.43, 7.2], [-8.99, 4.76, 8.75], [-10.79, 0.75, 9.0], [-0.0, 3.39, 9.03], [-10.78, 2.55, 10.97], [-8.99, 1.6, 10.96], [-8.99, 4.19, 10.81], [-8.99, 0.0, 12.65], [0.0, 1.04, 12.65], [0.0, 3.64, 12.65], [0.0, 2.6, 14.45], [-8.99, 1.56, 14.45], [-8.99, 4.16, 14.45], [-8.99, 0.0, 16.25], [0.0, 1.04, 16.25], [0.0, 3.64, 16.25], [0.0, 2.6, 18.05], [-8.99, 1.56, 18.05], [-8.99, 4.16, 18.05], [-8.99, 0.0, 19.84], [0.0, 1.04, 19.84], [0.0, 3.64, 19.84], [-0.01, 2.55, 21.56], [-9.0, 1.57, 21.58], [-8.95, 4.18, 21.6], [-9.02, 5.03, 23.55], [-0.01, 1.0, 23.43], [-10.77, 3.61, 23.29], [-10.75, 2.45, 25.0], [-8.98, 1.23, 25.2], [-9.01, 3.77, 25.16], [-2.2, 0.94, 46.62], [-5.02, 4.16, 46.62], [-3.6, 2.56, 45.6], [-6.3, 5.15, 45.68], [-1.82, 3.83, 44.61], [-5.39, 1.27, 44.62], [-2.73, 1.29, 43.66], [-4.48, 3.82, 43.66], [-0.9, 2.55, 42.67], [-3.6, 5.15, 42.62], [-2.23, 4.3, 41.61], [-4.98, 0.79, 41.62], [-4.96, 3.39, 40.72], [-2.25, 1.7, 40.73], [-6.3, 5.15, 39.68], [-3.6, 2.55, 39.68], [-4.51, 1.24, 38.63], [-2.69, 3.86, 38.63], [-5.39, 3.86, 37.76], [-1.81, 1.23, 37.77], [-3.6, 5.15, 36.71], [-6.3, 2.55, 36.72], [-4.95, 1.7, 35.67], [-2.26, 3.39, 35.67], [-2.26, 0.79, 34.79], [-4.94, 4.3, 34.79], [-3.6, 2.55, 33.75], [-6.3, 5.15, 33.75], [-1.81, 3.84, 32.7], [-5.39, 1.26, 32.7], [-2.65, 1.22, 31.9], [-4.49, 3.8, 31.75], [-0.83, 2.63, 30.86], [-3.5, 5.13, 30.81], [-2.54, 3.92, 29.6], [-4.8, 0.89, 29.7], [-5.2, 3.4, 28.95], [-2.15, 1.3, 29.3], [-6.04, 5.04, 27.46], [-3.62, 2.36, 28.65], [-3.77, 0.96, 27.19], [-3.28, 3.43, 26.99], [-7.6, 0.94, 46.62], [-10.41, 4.16, 46.62], [-9.0, 2.56, 45.6], [-0.91, 5.15, 45.68], [-7.21, 3.83, 44.61], [-10.78, 1.27, 44.62], [-8.12, 1.29, 43.66], [-9.87, 3.82, 43.66], [-6.3, 2.55, 42.67], [-8.99, 5.15, 42.62], [-7.62, 4.3, 41.61], [-10.37, 0.79, 41.62], [-10.35, 3.39, 40.72], [-7.64, 1.7, 40.73], [-0.9, 5.15, 39.68], [-8.99, 2.55, 39.68], [-9.9, 1.24, 38.63], [-8.09, 3.86, 38.63], [-10.78, 3.86, 37.76], [-7.21, 1.23, 37.77], [-8.99, 5.15, 36.71], [-0.9, 2.55, 36.72], [-10.34, 1.7, 35.67], [-7.66, 3.39, 35.67], [-7.65, 0.79, 34.79], [-10.34, 4.3, 34.79], [-8.99, 2.55, 33.75], [-0.9, 5.15, 33.75], [-7.21, 3.84, 32.7], [-10.78, 1.26, 32.7], [-8.15, 1.14, 31.78], [-9.83, 3.94, 31.76], [-6.38, 2.43, 30.84], [-8.97, 5.13, 30.48], [-7.94, 3.74, 29.59], [-10.11, 1.26, 29.63], [-10.43, 3.9, 28.93], [-7.66, 1.07, 28.99], [-1.34, 5.13, 27.46], [-9.05, 2.49, 28.38], [-10.63, 2.05, 27.14], [-7.44, 2.83, 27.13]], "relaxed_positions_A": [[-7.19, 2.11, 7.48], [-5.39, 0.98, 7.14], [-5.39, 3.43, 7.2], [-5.39, 4.76, 8.75], [-7.19, 0.75, 9.0], [-7.19, 3.39, 9.03], [-7.19, 2.55, 10.97], [-5.39, 1.6, 10.96], [-5.4, 4.19, 10.81], [-5.39, 0.0, 12.65], [-7.19, 1.04, 12.65], [-7.19, 3.64, 12.65], [-7.19, 2.6, 14.45], [-5.39, 1.56, 14.45], [-5.39, 4.16, 14.45], [-5.39, 0.0, 16.25], [-7.19, 1.04, 16.25], [-7.19, 3.64, 16.25], [-7.19, 2.6, 18.05], [-5.39, 1.56, 18.05], [-5.39, 4.16, 18.05], [-5.39, 0.0, 19.84], [-7.19, 1.04, 19.84], [-7.19, 3.64, 19.84], [-7.21, 2.54, 21.56], [-5.38, 1.62, 21.57], [-5.31, 4.2, 21.7], [-5.44, 4.96, 23.63], [-7.18, 0.95, 23.38], [-7.2, 3.58, 23.38], [-7.32, 2.4, 25.0], [-5.59, 1.2, 25.37], [-5.51, 3.73, 25.31], [-3.6, 2.11, 7.48], [-1.8, 0.98, 7.14], [-1.8, 3.43, 7.2], [-1.8, 4.76, 8.75], [-3.59, 0.75, 9.0], [-3.6, 3.39, 9.03], [-3.59, 2.55, 10.97], [-1.8, 1.6, 10.96], [-1.8, 4.19, 10.81], [-1.8, 0.0, 12.65], [-3.6, 1.04, 12.65], [-3.6, 3.64, 12.65], [-3.6, 2.6, 14.45], [-1.8, 1.56, 14.45], [-1.8, 4.16, 14.45], [-1.8, 0.0, 16.25], [-3.6, 1.04, 16.25], [-3.6, 3.64, 16.25], [-3.6, 2.6, 18.05], [-1.8, 1.56, 18.05], [-1.8, 4.16, 18.05], [-1.8, 0.0, 19.84], [-3.6, 1.04, 19.84], [-3.6, 3.64, 19.84], [-3.59, 2.62, 21.61], [-1.83, 1.58, 21.64], [-1.87, 4.2, 21.67], [-1.78, 5.05, 23.64], [-3.68, 0.87, 23.6], [-3.53, 3.49, 23.61], [-3.79, 2.26, 25.2], [-1.84, 1.44, 25.28], [-1.28, 4.05, 25.33], [-0.0, 2.11, 7.48], [-8.99, 0.98, 7.14], [-8.99, 3.43, 7.2], [-8.99, 4.76, 8.75], [-10.79, 0.75, 9.0], [-0.0, 3.39, 9.03], [-10.78, 2.55, 10.97], [-8.99, 1.6, 10.96], [-8.99, 4.19, 10.81], [-8.99, 0.0, 12.65], [0.0, 1.04, 12.65], [0.0, 3.64, 12.65], [0.0, 2.6, 14.45], [-8.99, 1.56, 14.45], [-8.99, 4.16, 14.45], [-8.99, 0.0, 16.25], [0.0, 1.04, 16.25], [0.0, 3.64, 16.25], [0.0, 2.6, 18.05], [-8.99, 1.56, 18.05], [-8.99, 4.16, 18.05], [-8.99, 0.0, 19.84], [0.0, 1.04, 19.84], [0.0, 3.64, 19.84], [-0.01, 2.55, 21.56], [-9.0, 1.56, 21.59], [-8.95, 4.16, 21.61], [-9.01, 5.02, 23.56], [-0.01, 0.99, 23.44], [-10.76, 3.6, 23.31], [-10.74, 2.44, 25.0], [-8.97, 1.21, 25.21], [-9.01, 3.76, 25.18], [-2.2, 0.94, 46.6], [-5.01, 4.16, 46.6], [-3.6, 2.55, 45.58], [-6.3, 5.15, 45.66], [-1.82, 3.83, 44.59], [-5.38, 1.27, 44.6], [-2.72, 1.28, 43.64], [-4.47, 3.81, 43.64], [-0.9, 2.55, 42.65], [-3.6, 5.15, 42.6], [-2.22, 4.3, 41.59], [-4.98, 0.79, 41.6], [-4.95, 3.39, 40.7], [-2.24, 1.7, 40.71], [-6.29, 5.15, 39.66], [-3.6, 2.55, 39.66], [-4.51, 1.23, 38.61], [-2.69, 3.86, 38.61], [-5.39, 3.86, 37.74], [-1.81, 1.23, 37.75], [-3.6, 5.15, 36.7], [-6.29, 2.55, 36.7], [-4.94, 1.7, 35.65], [-2.26, 3.39, 35.65], [-2.26, 0.79, 34.77], [-4.94, 4.3, 34.77], [-3.6, 2.55, 33.73], [-6.29, 5.15, 33.73], [-1.81, 3.84, 32.68], [-5.39, 1.26, 32.68], [-2.64, 1.21, 31.9], [-4.5, 3.81, 31.76], [-0.82, 2.63, 30.83], [-3.5, 5.13, 30.8], [-2.55, 3.9, 29.61], [-4.8, 0.89, 29.71], [-5.19, 3.41, 28.96], [-2.15, 1.29, 29.31], [-6.03, 5.02, 27.43], [-3.63, 2.35, 28.64], [-3.77, 0.94, 27.2], [-3.29, 3.42, 27.0], [-7.59, 0.94, 46.6], [-10.41, 4.16, 46.6], [-8.99, 2.55, 45.58], [-0.91, 5.15, 45.66], [-7.21, 3.83, 44.59], [-10.78, 1.27, 44.6], [-8.12, 1.28, 43.64], [-9.87, 3.81, 43.64], [-6.3, 2.55, 42.65], [-8.99, 5.15, 42.6], [-7.62, 4.3, 41.59], [-10.37, 0.79, 41.6], [-10.35, 3.39, 40.7], [-7.64, 1.7, 40.71], [-0.9, 5.15, 39.66], [-8.99, 2.55, 39.66], [-9.9, 1.23, 38.61], [-8.08, 3.86, 38.61], [-10.78, 3.86, 37.74], [-7.2, 1.23, 37.75], [-8.99, 5.15, 36.7], [-0.9, 2.55, 36.7], [-10.34, 1.7, 35.65], [-7.65, 3.39, 35.65], [-7.65, 0.79, 34.77], [-10.34, 4.3, 34.77], [-8.99, 2.55, 33.73], [-0.9, 5.15, 33.73], [-7.2, 3.84, 32.68], [-10.78, 1.26, 32.68], [-8.14, 1.13, 31.81], [-9.84, 3.95, 31.78], [-6.38, 2.43, 30.82], [-8.96, 5.13, 30.48], [-7.96, 3.71, 29.6], [-10.09, 1.27, 29.65], [-10.44, 3.92, 28.94], [-7.65, 1.04, 29.02], [-1.35, 5.13, 27.42], [-9.05, 2.48, 28.36], [-10.62, 2.05, 27.16], [-7.44, 2.79, 27.14]], "largest_force_eV_per_A": 0.046}, "notes_on_the_results": {"warnings": ["The joined cell has rearranged, moving an atom of F in SrZnF₄ by 1.3 Å, and another search could end elsewhere."]}, "run_times": ["structure search with the learned potential PET-MAD and D3 (183 atoms): 531 s on 16 vCPUs (AMD EPYC).", "r²SCAN+rVV10 potentials and edges of a bulk crystal in our DFT code, 2 runs (6 to 12 atoms): 4 to 11 s each on 16 vCPUs (AMD EPYC, Intel Xeon).", "HSE06 band edges of a bulk crystal in our DFT code, 2 runs (6 to 12 atoms): 6 to 19 s each on 16 vCPUs (AMD EPYC).", "r²SCAN+rVV10 relaxation of a slab in our DFT code, 3 runs (84 to 183 atoms): 69 to 722 s each on 16 vCPUs (AMD EPYC).", "r²SCAN+rVV10 single point of a slab in our DFT code, 3 runs (84 to 183 atoms): 32 to 171 s each on 16 vCPUs (AMD EPYC, Intel Xeon)."]}